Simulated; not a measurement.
{"series": "Adsorption of the compounds MCl5 on bare AlN(10-10)", "what_changes": "the central atom M", "about": "These values are gathered from the members' own records, and the series may have further members that aren't given here. A pair of members is compared in the methods that have both. The methods disagree on it if two put it in opposite orders, each by more than any stated margin, and it's otherwise too close to tell if one is within that margin. Signs are counted likewise. A percentage is null where the mean size is within the margin. Agreement between methods doesn't show that they're right.", "quantities": [{"quantity": "adsorption energy, in eV", "methods_and_checks": ["Plane-wave PAW DFT, with one adsorbate in a periodic slab's cell. A learned potential proposed the poses, r²SCAN+rVV10 relaxed the best, and the other functionals took its lowest structure, which they relaxed again on metals and left as it was elsewhere, so another form may be lower in them. Each value is for the lowest structure found in which the adsorbate stays whole, counted from the clean slab and the free adsorbate, and is negative for binding. A member that reacted in every start, or in effect in its lowest structure, is missing. Reactions weren't searched for and no barrier was calculated, so a member with no remark on a lower product may be only metastable too. Members can also differ in their cell, as each one's coverage shows, and unlike surfaces in their slab's thickness and in how fully they're ended."], "members": [{"member": "MoCl5", "note": "1.1 per nm²; Cl bonded to the surface's Al at 2.21 Å, with 2 Mo–Cl bonds much stretched; the search also met a lower product of a reaction, at -6.67 eV in r²SCAN+rVV10; its class is unchecked against measurements; its own record has a doubt", "r²SCAN+rVV10": -6.05, "rev-vdW-DF2": -5.17, "RPBE-D3": -5.4, "HSE06-D3": -6.61, "ωB97M-V": -6.47}, {"member": "TaCl5", "note": "1.1 per nm²; Ta bonded to the surface's N at 2.05 Å, with 1 Ta–Cl bond much stretched; the search also met a lower product of a reaction, at -5.93 eV in r²SCAN+rVV10; its class is unchecked against measurements; its own record has a doubt", "r²SCAN+rVV10": -5.59, "rev-vdW-DF2": -5.14, "RPBE-D3": -5.16, "HSE06-D3": -6.18, "ωB97M-V": -5.8}, {"member": "WCl5", "note": "1.1 per nm²; W bonded to the surface's N at 2.06 Å; the search also met a lower product of a reaction, at -6.48 eV in r²SCAN+rVV10; its class is unchecked against measurements", "r²SCAN+rVV10": -5.72, "rev-vdW-DF2": -5.28, "RPBE-D3": -5.26, "HSE06-D3": -6.21, "ωB97M-V": -5.87}], "agreement": {"margin": 0.05, "all methods": {"on_each_member's_sign": {"agree": 3, "disagree": 0}, "on_each_pair's_order": {"agree": 0, "disagree": 1, "too_close_to_tell": 2}}, "rev-vdW-DF2 against r²SCAN+rVV10": {"on_each_member's_sign": {"agree": 3, "disagree": 0}, "on_each_pair's_order": {"agree": 1, "disagree": 1, "too_close_to_tell": 1}, "mean_difference": 0.59, "mean_absolute_difference_as_percent_of_the_mean_size": 10.2, "mean_absolute_difference_in_changes_between_members_as_percent_of_their_mean_size": 95.7}, "RPBE-D3 against r²SCAN+rVV10": {"on_each_member's_sign": {"agree": 3, "disagree": 0}, "on_each_pair's_order": {"agree": 3, "disagree": 0}, "mean_difference": 0.513, "mean_absolute_difference_as_percent_of_the_mean_size": 8.9, "mean_absolute_difference_in_changes_between_members_as_percent_of_their_mean_size": 47.8}, "HSE06-D3 against r²SCAN+rVV10": {"on_each_member's_sign": {"agree": 3, "disagree": 0}, "on_each_pair's_order": {"agree": 2, "disagree": 0, "too_close_to_tell": 1}, "mean_difference": -0.547, "mean_absolute_difference_as_percent_of_the_mean_size": 9.4, "mean_absolute_difference_in_changes_between_members_as_percent_of_their_mean_size": 21.7}, "ωB97M-V against r²SCAN+rVV10": {"on_each_member's_sign": {"agree": 3, "disagree": 0}, "on_each_pair's_order": {"agree": 3, "disagree": 0}, "mean_difference": -0.26, "mean_absolute_difference_as_percent_of_the_mean_size": 4.5, "mean_absolute_difference_in_changes_between_members_as_percent_of_their_mean_size": 58.7}}}]}